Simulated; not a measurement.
{"material": "Cmm2 V₂MoO₈(010) on Pm-3m PbTiO₃(110)", "family": "junctions of semiconductors and insulators", "design": {"substrate": "PbTiO3 Pm-3m", "film": "V2MoO8", "fit": 1}, "method": "One abrupt interface between two stoichiometric slabs in vacuum, at 0 K, with the film strained to the substrate. The bulk runs that line the slabs up are on that build too, but HSE06's edges are from an earlier one, and keep the places that they have there against the middle of r²SCAN+rVV10's gap. Indices are on the axes of each space group's standard setting. Each crystal was relaxed beforehand in r²SCAN+rVV10 in VASP. The learned potential PET-MAD ranked its faces and endings, and with D3 chose the arrangement, and but for magnetic metals and some other magnets set the film's thinning and inner displacements and each slab's far face, which DFT at first holds as they are. On earlier builds of our DFT code (PAW, 480 eV, dipole correction), r²SCAN+rVV10 first relaxed up to 6 Å on each side of the interface, and the same atoms of each slab alone, for up to three pairs of endings. The reported pair is the one that then had the highest work of separation less the cost of its two cuts, which is the potential's less what the bare slabs gain in DFT. Our DFT code's own optimiser moved every atom of the film, in the joined cell and alone, and the substrate's outer layers in the joined cell. The bare substrate stayed as it was. Band edges are those of the unstrained bulk crystals in HSE06, plus any spin–orbit shift, lined up by the atoms' potentials in each slab's middle, and followed to the interface along any field there. The spin–orbit shifts of PbTiO₃ are HSE06's own, on that build. They're how far the whole zone's edges move, against the mean potential, when the coupling is turned on. The spin–orbit shifts of V₂MoO₈ are from r²SCAN in VASP.", "check_against_measurements": {"summary": "The valence offsets were compared with published measurements on 103 pairs, whatever face was measured, and the conduction offsets on 40, many of them derived from measured gaps. They were 0.91 and 0.93 eV off (root mean square). Half of the valence offsets were within 0.38 eV, but 19 missed by over 1 eV, and the worst by 3.9 eV. Sorted afterwards, those with a face that is said to be made neutral by a partly filled plane, or with a warning of a field, did no better than predicting no change, and those with a gap of over 6 eV were about 1.2 eV off. The work and the dipole are unchecked. About a fifth of the library was added after this comparison: most of its magnets, ordered alloys and semimetals, every crystal of over 24 atoms, and those with Pr, Nd or a noble gas.", "properties": {"valence offset": {"bar": "missed, with a mean error in a change of 0.92 eV, against a bar of 0.35 and 1.76 for predicting no change", "least_change_taken_as_resolved": "0.95 eV"}, "conduction offset": {"bar": "missed, with a mean error in a change of 0.70 eV, against a bar of 0.35 and 1.42 for predicting no change", "least_change_taken_as_resolved": "0.95 eV"}}}, "known_limit": "Our DFT code often warns that a k-mesh, which is shifted off Γ, lacks the crystal's symmetry. For 107 bulk crystals with that warning, the HSE06 gaps were within 0.1 eV of VASP's. Its effect on the slabs is untested.", "warnings": ["Nothing tests how far the two crystals would react in time, or whether this interface could be grown. Other faces, endings or oxygen contents can give very different values."], "caution": "Some of these results are doubtful; see the notes after them.", "substrate": {"formula": "PbTiO3", "space_group": "Pm-3m", "lattice_lengths_A": [3.93, 3.93, 3.93], "face": "(110)", "cells_in_the_ending": 1, "outer_planes_before_relaxing": "O, PbTiO at 1.4 Å, O₂ at 2.8 Å (the cut goes through a plane of O₂, and leaves it partly filled, with O)", "on_the_relaxed_bare_face": "each element's outermost atom lies at a depth of 0.0 Å for O, 0.5 Å for Pb and 1.6 Å for Ti", "hse06_gap_eV": 2.69, "r2scan_rvv10_gap_without_spin_orbit_coupling_eV": 1.9, "spin_orbit_coupling_included": true, "bare_ionisation_energy_eV": null, "bare_electron_affinity_eV": null}, "film": {"formula": "V2MoO8", "space_group": "Cmm2", "lattice_lengths_A": [3.654, 19.198, 3.999], "face": "(010)", "cells_in_the_ending": 1, "outer_planes_before_relaxing": "O, VO at 0.4 Å, O at 2.1 Å", "on_the_relaxed_bare_face": "each element's outermost atom lies at a depth of 0.0 Å for O, 0.4 Å for V and 4.0 Å for Mo", "note": "The lattice lengths are the unstrained crystal's, and the bare levels the strained film's.", "hse06_gap_eV": 1.95, "r2scan_rvv10_gap_without_spin_orbit_coupling_eV": 1.0, "spin_orbit_coupling_included": true, "bare_ionisation_energy_eV": 8.03, "bare_electron_affinity_eV": 6.08}, "fit": "3 cells of V₂MoO₈(010) on 2 of PbTiO₃(110), with [001] along [001], in 43.7 Å² and 169 atoms; the film is strained by +1.4% and −1.7% in the plane, and started at −0.3% along its normal", "values": {"valence_offset_eV": -0.62, "conduction_offset_eV": -1.36, "work_of_separation_J_per_m2": null, "shortest_distance_across_A": 1.75, "interface_dipole_eV": null, "alignment": "staggered (type II), with the lower conduction edge in V₂MoO₈ and the higher valence edge in PbTiO₃"}, "standard_errors": {}, "definitions": {"valence_offset_eV": "The film's valence edge less the substrate's.", "conduction_offset_eV": "The film's conduction edge less the substrate's.", "work_of_separation_J_per_m2": "The energy to part the interface into two relaxed slabs, with the film still strained.", "shortest_distance_across_A": "The shortest distance between an atom of the substrate and one of the film.", "interface_dipole_eV": "How far joining raises the film's levels against the substrate's, from where a common vacuum level puts them."}, "search": ["PbTiO₃ ends, before relaxing and in one cell of its face, in O, PbTiO at 1.4 Å, O₂ at 2.8 Å (the cut goes through a plane of O₂, and leaves it partly filled, with O)", "V₂MoO₈ ends, before relaxing and in one cell of its face, in O, VO at 0.4 Å, O at 2.1 Å"], "other_endings": [], "bonding": "shortest distance across 1.75 Å (V–O, the film's atom first); contacts within 1.17 times their covalent radii and 0.7 Å of both atoms' shortest: V–O 4.6 per nm² at 1.75–1.88 Å, O–Ti 2.3 per nm² at 2.03 Å, O–Pb 4.6 per nm² at 2.34–2.47 Å", "structure": {"cell_A": [[3.93, 0.0, 0.0], [0.0, 11.115, 0.0], [0.0, 0.0, 61.44]], "symbols": "O Pb Ti O O O Pb Ti O O O Pb Ti O O O Pb Ti O O O Pb Ti O O O Pb Ti O O O Pb Ti O O O Pb Ti O O O Pb Ti O O O Pb Ti O O O Pb Ti O O O Pb Ti O O O Pb Ti O O O Pb Ti O O O V O O Mo O O O O V O O V O O Mo O O O O V O O V O O Mo O O O O V O O V O O Mo O O O O V O O V O O Mo O O O O V O O V O O Mo O O O O V O O V O O Mo O O O O V O O V O O Mo O O O O V O O V O O Mo O O O O V O", "substrate_atoms": 70, "positions_from_the_learned_potential_A": [[1.98, 3.83, 6.9], [0.02, 10.51, 7.36], [1.98, 2.84, 8.54], [0.01, 2.86, 8.36], [1.97, 1.23, 9.51], [1.96, 4.08, 9.81], [0.04, 3.03, 11.23], [2.05, 0.15, 11.01], [3.92, 11.07, 11.15], [1.96, 4.17, 12.47], [1.96, 1.39, 12.47], [0.0, 0.0, 13.86], [1.96, 2.78, 13.86], [0.0, 2.78, 13.86], [1.96, 1.39, 15.25], [1.96, 4.17, 15.25], [0.0, 2.78, 16.64], [1.96, 0.0, 16.64], [0.0, 0.0, 16.64], [1.96, 4.17, 18.03], [1.96, 1.39, 18.03], [0.0, 0.0, 19.42], [1.96, 2.78, 19.42], [0.0, 2.78, 19.42], [1.95, 1.33, 20.75], [1.94, 4.17, 20.76], [0.08, 2.89, 22.25], [2.0, 0.12, 22.22], [3.92, 10.99, 22.11], [1.91, 4.04, 23.44], [1.92, 1.32, 23.55], [0.02, 0.22, 25.53], [2.05, 2.89, 24.93], [3.89, 2.67, 24.86], [1.95, 4.29, 26.12], [1.98, 9.39, 6.9], [0.02, 4.95, 7.36], [1.98, 8.39, 8.54], [0.01, 8.41, 8.36], [1.97, 6.78, 9.51], [1.96, 9.64, 9.81], [0.04, 8.59, 11.23], [2.05, 5.71, 11.01], [3.92, 5.51, 11.15], [1.96, 9.73, 12.47], [1.96, 6.95, 12.47], [0.0, 5.56, 13.86], [1.96, 8.34, 13.86], [0.0, 8.34, 13.86], [1.96, 6.95, 15.25], [1.96, 9.73, 15.25], [0.0, 8.34, 16.64], [1.96, 5.56, 16.64], [0.0, 5.56, 16.64], [1.96, 9.73, 18.03], [1.96, 6.95, 18.03], [0.0, 5.56, 19.42], [1.96, 8.34, 19.42], [0.0, 8.34, 19.42], [1.94, 6.91, 20.81], [1.95, 9.63, 20.82], [0.06, 8.54, 22.09], [2.05, 5.6, 22.19], [3.9, 5.5, 22.2], [1.97, 9.66, 23.59], [1.94, 6.79, 23.75], [0.14, 5.71, 25.08], [2.06, 8.42, 24.83], [3.92, 8.19, 24.96], [1.98, 9.42, 26.53], [1.77, 3.23, 54.54], [2.06, 4.85, 54.16], [3.66, 1.32, 54.43], [1.91, 1.22, 52.42], [2.22, 1.04, 50.55], [3.92, 1.13, 50.56], [1.91, 3.0, 50.56], [1.91, 4.92, 48.7], [3.86, 1.34, 46.96], [2.28, 1.12, 46.96], [1.98, 3.11, 46.58], [1.98, 1.25, 44.98], [2.28, 2.98, 44.59], [3.86, 3.2, 44.59], [1.91, 3.06, 42.86], [2.21, 2.89, 40.99], [3.91, 3.07, 40.99], [1.9, 1.17, 41.0], [1.91, 3.06, 39.13], [3.86, 3.19, 37.39], [2.28, 2.97, 37.39], [1.98, 1.25, 37.01], [1.98, 3.11, 35.41], [2.28, 4.83, 35.02], [3.86, 1.35, 35.02], [1.91, 1.21, 33.29], [2.18, 1.42, 31.44], [3.89, 1.38, 31.45], [1.89, 3.16, 31.21], [1.97, 5.33, 29.51], [3.89, 1.12, 27.89], [2.27, 1.54, 28.06], [2.17, 3.15, 28.33], [1.77, 6.94, 54.54], [2.06, 8.56, 54.16], [3.66, 5.03, 54.43], [1.91, 4.93, 52.42], [2.22, 4.74, 50.55], [3.92, 4.83, 50.56], [1.91, 6.71, 50.56], [1.91, 8.62, 48.7], [3.86, 5.05, 46.96], [2.28, 4.83, 46.96], [1.98, 6.81, 46.58], [1.98, 4.96, 44.98], [2.28, 6.69, 44.59], [3.86, 6.91, 44.59], [1.91, 6.76, 42.86], [2.21, 6.6, 40.99], [3.91, 6.77, 40.99], [1.9, 4.87, 41.0], [1.91, 6.77, 39.13], [3.86, 6.9, 37.39], [2.28, 6.68, 37.39], [1.98, 4.96, 37.01], [1.98, 6.81, 35.41], [2.28, 8.54, 35.02], [3.86, 5.05, 35.02], [1.91, 4.91, 33.29], [2.2, 5.14, 31.46], [3.9, 5.01, 31.41], [1.89, 6.86, 31.52], [1.89, 8.67, 29.55], [0.0, 5.06, 27.77], [2.32, 5.03, 27.85], [1.97, 6.72, 27.02], [1.77, 10.64, 54.54], [2.06, 1.15, 54.16], [3.66, 8.73, 54.43], [1.91, 8.63, 52.42], [2.22, 8.45, 50.55], [3.92, 8.54, 50.56], [1.91, 10.41, 50.56], [1.91, 1.21, 48.7], [3.86, 8.75, 46.96], [2.28, 8.53, 46.96], [1.98, 10.52, 46.58], [1.98, 8.66, 44.98], [2.28, 10.39, 44.59], [3.86, 10.61, 44.59], [1.91, 10.47, 42.86], [2.21, 10.3, 40.99], [3.91, 10.48, 40.99], [1.9, 8.58, 41.0], [1.91, 10.47, 39.13], [3.86, 10.6, 37.39], [2.28, 10.38, 37.39], [1.98, 8.66, 37.01], [1.98, 10.52, 35.41], [2.28, 1.13, 35.02], [3.86, 8.76, 35.02], [1.91, 8.62, 33.29], [2.2, 8.84, 31.43], [3.9, 8.73, 31.39], [1.88, 10.55, 31.57], [1.87, 0.87, 29.65], [3.88, 8.26, 27.93], [2.27, 8.29, 27.86], [1.92, 1.36, 26.25]], "relaxed_positions_A": [[1.98, 3.83, 6.9], [0.02, 10.51, 7.36], [1.98, 2.84, 8.54], [0.01, 2.86, 8.36], [1.97, 1.23, 9.51], [1.96, 4.08, 9.81], [0.04, 3.03, 11.23], [2.05, 0.15, 11.01], [3.92, 11.07, 11.15], [1.96, 4.17, 12.47], [1.96, 1.39, 12.47], [0.0, 0.0, 13.86], [1.96, 2.78, 13.86], [0.0, 2.78, 13.86], [1.96, 1.39, 15.25], [1.96, 4.17, 15.25], [0.0, 2.78, 16.64], [1.96, 0.0, 16.64], [0.0, 0.0, 16.64], [1.96, 4.17, 18.03], [1.96, 1.39, 18.03], [0.0, 0.0, 19.42], [1.96, 2.78, 19.42], [0.0, 2.78, 19.42], [1.94, 1.34, 20.79], [1.94, 4.17, 20.78], [0.09, 2.87, 22.23], [2.01, 0.1, 22.23], [3.91, 11.0, 22.14], [1.9, 4.04, 23.46], [1.91, 1.31, 23.57], [0.03, 0.2, 25.47], [2.05, 2.85, 24.91], [3.89, 2.66, 24.86], [1.94, 4.28, 26.12], [1.98, 9.39, 6.9], [0.02, 4.95, 7.36], [1.98, 8.39, 8.54], [0.01, 8.41, 8.36], [1.97, 6.78, 9.51], [1.96, 9.64, 9.81], [0.04, 8.59, 11.23], [2.05, 5.71, 11.01], [3.92, 5.51, 11.15], [1.96, 9.73, 12.47], [1.96, 6.95, 12.47], [0.0, 5.56, 13.86], [1.96, 8.34, 13.86], [0.0, 8.34, 13.86], [1.96, 6.95, 15.25], [1.96, 9.73, 15.25], [0.0, 8.34, 16.64], [1.96, 5.56, 16.64], [0.0, 5.56, 16.64], [1.96, 9.73, 18.03], [1.96, 6.95, 18.03], [0.0, 5.56, 19.42], [1.96, 8.34, 19.42], [0.0, 8.34, 19.42], [1.94, 6.92, 20.83], [1.94, 9.64, 20.83], [0.06, 8.52, 22.1], [2.05, 5.58, 22.18], [3.9, 5.5, 22.22], [1.96, 9.65, 23.61], [1.94, 6.78, 23.76], [0.13, 5.67, 25.04], [2.05, 8.38, 24.84], [3.91, 8.18, 24.98], [1.98, 9.41, 26.57], [1.74, 3.23, 54.47], [2.05, 4.84, 54.05], [3.64, 1.33, 54.31], [1.88, 1.19, 52.31], [2.18, 0.94, 50.45], [3.89, 1.02, 50.47], [1.87, 2.92, 50.43], [1.89, 4.88, 48.59], [3.85, 1.21, 46.87], [2.26, 1.21, 46.86], [1.95, 3.05, 46.48], [1.95, 1.2, 44.9], [2.26, 3.07, 44.52], [3.85, 3.06, 44.52], [1.89, 3.03, 42.79], [2.17, 2.78, 40.94], [3.88, 2.86, 40.94], [1.85, 1.06, 40.94], [1.89, 3.03, 39.08], [3.85, 3.06, 37.37], [2.26, 3.07, 37.35], [1.95, 1.21, 36.95], [1.94, 3.07, 35.41], [2.26, 4.89, 35.01], [3.84, 1.2, 34.97], [1.87, 1.44, 33.26], [2.16, 1.48, 31.41], [3.87, 1.42, 31.42], [1.87, 3.21, 31.1], [1.95, 5.34, 29.48], [3.88, 1.04, 27.89], [2.28, 1.49, 28.06], [2.2, 3.12, 28.31], [1.74, 6.94, 54.47], [2.05, 8.54, 54.05], [3.64, 5.03, 54.3], [1.88, 4.89, 52.31], [2.18, 4.65, 50.45], [3.89, 4.72, 50.46], [1.87, 6.63, 50.43], [1.9, 8.59, 48.6], [3.85, 4.91, 46.87], [2.26, 4.92, 46.86], [1.95, 6.76, 46.48], [1.95, 4.91, 44.9], [2.26, 6.77, 44.52], [3.85, 6.76, 44.51], [1.89, 6.75, 42.79], [2.17, 6.49, 40.93], [3.88, 6.56, 40.93], [1.86, 4.76, 40.94], [1.89, 6.72, 39.07], [3.85, 6.77, 37.35], [2.26, 6.78, 37.34], [1.96, 4.91, 36.96], [1.95, 6.74, 35.38], [2.26, 8.59, 34.98], [3.85, 4.9, 34.98], [1.91, 4.82, 33.24], [2.18, 5.17, 31.42], [3.9, 5.06, 31.38], [1.88, 6.89, 31.52], [1.89, 8.75, 29.57], [-0.02, 5.07, 27.74], [2.3, 5.0, 27.81], [1.95, 6.72, 27.0], [1.74, 10.64, 54.46], [2.04, 1.13, 54.05], [3.64, 8.73, 54.31], [1.88, 8.6, 52.31], [2.18, 8.35, 50.45], [3.89, 8.43, 50.47], [1.87, 10.33, 50.43], [1.9, 1.17, 48.6], [3.85, 8.62, 46.87], [2.26, 8.62, 46.86], [1.95, 10.46, 46.48], [1.95, 8.61, 44.9], [2.26, 10.47, 44.52], [3.85, 10.47, 44.51], [1.9, 10.43, 42.78], [2.18, 10.19, 40.92], [3.89, 10.27, 40.92], [1.86, 8.47, 40.91], [1.89, 10.46, 39.06], [3.84, 10.47, 37.33], [2.25, 10.47, 37.33], [1.94, 8.62, 36.97], [1.94, 10.49, 35.35], [2.25, 1.2, 35.0], [3.85, 8.61, 35.01], [1.89, 8.57, 33.3], [2.18, 8.89, 31.41], [3.89, 8.79, 31.4], [1.88, 10.59, 31.68], [1.85, 0.84, 29.66], [3.86, 8.21, 27.98], [2.25, 8.27, 27.86], [1.91, 1.33, 26.26]], "largest_force_eV_per_A": 0.031}, "notes_on_the_results": {"warnings": ["PbTiO₃'s bare levels, and so the dipole, are those of its partly filled plane, and may be far from a real surface's. So may the line-up, where the crystals hardly bond.", "The joined cell has rearranged, moving an atom of O in V₂MoO₈ by 2.3 Å, and another search could end elsewhere.", "The crystals have begun to react or mix, and the values include that. These atoms have lost at least half of their shortest bonds to their own crystal, and are bonded to the other: 1 O of V₂MoO₈ (from V to Ti).", "In the joined cell, through much of the slab of V₂MoO₈, some distances between neighbours have changed by about 0.5 Å beyond any strain, so it may no longer have the structure that is named.", "The film is thin, and has vacuum above it, so one under an electrode could keep more polarisation. Where the cell is wide enough, it may have lost its field by splitting into columns that are polarised in opposite directions, in a pattern that depends on the cell and can differ between the joined cell and the film alone. The comparison with measurements had nearly rigid films, and doesn't test a freed one.", "The comparison with measurements had no search of the whole zone, and took every spin–orbit shift from r²SCAN, so it doesn't test how the edges of PbTiO₃ are found here."], "why_null": "Values of work_of_separation_J_per_m2, bare_ionisation_energy_eV, bare_electron_affinity_eV and interface_dipole_eV that aren't known to be sound are left out."}, "run_times": ["structure search with the learned potential PET-MAD and D3 (169 atoms): 488 s on 16 vCPUs (AMD EPYC).", "r²SCAN+rVV10 potentials and edges of a bulk crystal in our DFT code, 2 runs (5 to 11 atoms): 7 to 14 s each on 16 vCPUs (AMD EPYC, Intel Xeon).", "HSE06 band edges of a bulk crystal in our DFT code, 2 runs (5 to 11 atoms): 5 to 19 s each on 16 vCPUs (AMD EPYC, Intel Xeon).", "r²SCAN+rVV10 relaxation of a slab in our DFT code, 3 runs (70 to 169 atoms): 68 to 724 s each on 16 vCPUs (AMD EPYC).", "r²SCAN+rVV10 single point of a slab in our DFT code, 3 runs (70 to 169 atoms): 34 to 184 s each on 16 vCPUs (AMD EPYC).", "r²SCAN+rVV10 single point of a slab in our DFT code, 2 runs (169 atoms): 473 to 869 s each on 16 vCPUs (Intel Xeon).", "r²SCAN+rVV10 single point of a slab in our DFT code, 3 runs (70 to 99 atoms): 118 to 341 s each on 8 vCPUs (Intel Xeon).", "potentials and band edges of a bulk crystal in our DFT code, in r²SCAN+rVV10, 2 runs (5 to 11 atoms): 3 to 7 s each on 16 vCPUs (AMD EPYC, Intel Xeon).", "r²SCAN+rVV10 relaxation of a slab in our DFT code, by its own optimiser, 2 runs (99 to 169 atoms): 204 to 750 s each on 32 vCPUs (Intel Xeon).", "HSE06 band edges of PbTiO₃, at listed points and over the zone, in our DFT code (5 atoms): 7 s on 16 vCPUs (AMD EPYC).", "HSE06 band edges of PbTiO₃ over the zone, without and with spin–orbit coupling, each started from r²SCAN, in our DFT code (5 atoms): 71 s on 16 vCPUs (Intel Xeon).", "HSE06 band edges of V₂MoO₈, at listed points and over the zone, in our DFT code (11 atoms): 15 s on 16 vCPUs (AMD EPYC)."]}